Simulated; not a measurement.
{"material": "Pna2₁ ZnGeN₂(010) on Pca2₁ HfO₂(210)", "family": "junctions of semiconductors and insulators", "design": {"substrate": "HfO2 Pca2_1", "film": "ZnGeN2", "fit": 1}, "method": "One abrupt interface between two stoichiometric slabs in vacuum, at 0 K, with the film strained to the substrate. Indices are on the axes of each space group's standard setting. Each crystal was relaxed beforehand in r²SCAN+rVV10 in VASP. The learned potential PET-MAD ranked its faces and endings, and with D3 chose the arrangement, and but for magnetic metals and some other magnets set the film's thinning and inner displacements and each slab's far face, which DFT holds as they are. r²SCAN+rVV10 in our DFT code (PAW, 480 eV, dipole correction) relaxed up to 6 Å on each side of the interface, and the same atoms of each slab alone, for up to three pairs of endings. The values are those of the pair with the highest work of separation less the cost of its two cuts, which is the potential's less what the bare slabs gain in DFT. Band edges are those of the unstrained bulk crystals in HSE06, plus any spin–orbit shift from r²SCAN in VASP, lined up by the atoms' potentials in each slab's middle, and followed to the interface along any field there.", "check_against_measurements": {"summary": "The valence offsets were compared with published measurements on 103 pairs, whatever face was measured, and the conduction offsets on 40, many of them derived from measured gaps. They were 0.91 and 0.93 eV off (root mean square). Half of the valence offsets were within 0.38 eV, but 19 missed by over 1 eV, and the worst by 3.9 eV. Sorted afterwards, those with a face that is said to be made neutral by a partly filled plane, or with a warning of a field, did no better than predicting no change, and those with a gap of over 6 eV were about 1.2 eV off. The work and the dipole are unchecked. About a fifth of the library was added after this comparison: most of its magnets, ordered alloys and semimetals, every crystal of over 24 atoms, and those with Pr, Nd or a noble gas.", "properties": {"valence offset": {"bar": "missed, with a mean error in a change of 0.92 eV, against a bar of 0.35 and 1.76 for predicting no change", "least_change_taken_as_resolved": "0.95 eV"}, "conduction offset": {"bar": "missed, with a mean error in a change of 0.70 eV, against a bar of 0.35 and 1.42 for predicting no change", "least_change_taken_as_resolved": "0.95 eV"}}}, "warnings": ["Nothing tests how far the two crystals would react in time, or whether this interface could be grown. Other faces, endings or oxygen contents can give very different values."], "substrate": {"formula": "HfO2", "space_group": "Pca2_1", "lattice_lengths_A": [5.223, 5.015, 5.037], "face": "(210)", "cells_in_the_ending": 1, "outer_planes_before_relaxing": "HfO, HfO at 0.3 Å, O₃ at 0.7 Å, O₂ at 1.1 Å", "on_the_relaxed_bare_face": "each element's outermost atom lies at a depth of 0.0 Å for O and 0.7 Å for Hf", "hse06_gap_eV": 6.04, "r2scan_rvv10_gap_without_spin_orbit_coupling_eV": 4.95, "spin_orbit_coupling_included": true, "bare_ionisation_energy_eV": 7.77, "bare_electron_affinity_eV": 1.72}, "film": {"formula": "ZnGeN2", "space_group": "Pna2_1", "lattice_lengths_A": [5.439, 6.42, 5.182], "face": "(010)", "cells_in_the_ending": 1, "outer_planes_before_relaxing": "ZnGeN₂, ZnGeN₂ at 1.7 Å", "on_the_relaxed_bare_face": "each element's outermost atom lies at a depth of 0.0 Å for N, 0.3 Å for Zn and 0.4 Å for Ge", "note": "The lattice lengths are the unstrained crystal's, and the bare levels the strained film's.", "hse06_gap_eV": 3.26, "r2scan_rvv10_gap_without_spin_orbit_coupling_eV": 2.27, "spin_orbit_coupling_included": true, "bare_ionisation_energy_eV": 6.94, "bare_electron_affinity_eV": 3.68}, "fit": "2 cells of ZnGeN₂(010) on 1 of HfO₂(210), with [001] along [001], in 57.0 Å² and 192 atoms; the film is strained by +4.0% and −2.8% in the plane and −0.5% along its normal", "values": {"valence_offset_eV": 1.44, "conduction_offset_eV": -1.34, "work_of_separation_J_per_m2": 1.86, "shortest_distance_across_A": 1.82, "interface_dipole_eV": 0.61, "alignment": "straddling (type I), with the lower conduction edge in ZnGeN₂ and the higher valence edge in ZnGeN₂"}, "standard_errors": {"work_of_separation_J_per_m2": 0.05, "valence_offset_eV": 0.18, "conduction_offset_eV": 0.18, "interface_dipole_eV": 0.19, "shortest_distance_across_A": 0.02}, "definitions": {"valence_offset_eV": "The film's valence edge less the substrate's.", "conduction_offset_eV": "The film's conduction edge less the substrate's.", "work_of_separation_J_per_m2": "The energy to part the interface into two relaxed slabs, with the film still strained.", "shortest_distance_across_A": "The shortest distance between an atom of the substrate and one of the film.", "interface_dipole_eV": "How far joining raises the film's levels against the substrate's, from where a common vacuum level puts them.", "standard_errors": "Rough allowances for tied endings, a field in a slab, charge in r²SCAN's bands or a semimetal's gap on the k-mesh. They aren't statistical, and leave out the method's own error."}, "search": ["the learned potential PET-MAD, with D3's dispersion, relaxed 64 placings of 2 pairs of endings, and has a work of separation of 1.83 J/m² for this one", "HfO₂ ends, before relaxing and in one cell of its face, in HfO, HfO at 0.3 Å, O₃ at 0.7 Å, O₂ at 1.1 Å", "ZnGeN₂ ends, before relaxing and in one cell of its face, in ZnGeN₂, ZnGeN₂ at 1.7 Å"], "other_endings": ["in the same DFT with ZnGeN₂ ending in another arrangement of the same planes, which ranks 0.03 J/m² behind: valence offset +1.80 eV, conduction offset −0.98 eV, dipole +0.99 eV and work of separation 1.75 J/m², with a bare ionisation energy of 6.96 eV for ZnGeN₂ and Ge–O nearest across (its joined cell's furthest atom, of O, moved 0.78 Å)", "another pair of endings ties with the first, in this ranking or in the potential's alone, so its values could have come first"], "bonding": "shortest distance across 1.82 Å (Ge–O, the film's atom first); contacts within 1.17 times their covalent radii and 0.7 Å of both atoms' shortest: Ge–O 3.5 per nm² at 1.82–1.83 Å, N–Hf 5.3 per nm² at 2.26–2.43 Å", "structure": {"cell_A": [[5.037, 0.0, 0.0], [0.0, 11.308, 0.0], [0.0, 0.0, 50.4]], "symbols": "O Hf Hf O O O O O O Hf Hf O O Hf Hf O O O O O O Hf Hf O O Hf Hf O O O O O O Hf Hf O O Hf Hf O O O O O O Hf Hf O O Hf Hf O O O O O O Hf Hf O O Hf Hf O O O O O O Hf Hf O O Hf Hf O O O O O O Hf Hf O O Hf Hf O O O O O O Hf Hf O N Zn Ge N N Ge Zn N N Zn Ge N N Ge Zn N N Zn Ge N N Ge Zn N N Zn Ge N N Ge Zn N N Zn Ge N N Ge Zn N N Zn Ge N N Ge Zn N N Zn Ge N N Ge Zn N N Zn Ge N N Ge Zn N N Zn Ge N N Ge Zn N N Zn Ge N N Ge Zn N N Zn Ge N N Ge Zn N N Zn Ge N N Ge Zn N", "substrate_atoms": 96, "positions_from_the_learned_potential_A": [[0.89, 6.33, 6.67], [2.06, 5.0, 7.49], [0.14, 10.59, 7.34], [1.14, 0.82, 6.67], [1.35, 8.99, 7.45], [3.92, 8.88, 7.61], [0.92, 3.38, 7.64], [3.43, 3.36, 7.71], [3.42, 0.03, 8.02], [2.26, 1.74, 8.06], [0.12, 7.4, 8.18], [3.45, 6.15, 8.38], [0.9, 10.84, 9.15], [2.62, 9.5, 9.04], [4.83, 3.63, 9.33], [0.98, 5.5, 9.19], [1.15, 2.04, 9.76], [3.68, 1.97, 9.96], [1.32, 8.01, 9.88], [3.85, 7.97, 10.07], [3.19, 4.41, 10.38], [2.59, 6.34, 10.41], [4.98, 0.49, 10.73], [3.27, 10.61, 10.68], [0.64, 3.85, 11.4], [2.44, 2.75, 11.46], [0.01, 8.21, 11.75], [0.72, 10.09, 11.76], [1.26, 6.49, 12.06], [3.78, 6.42, 12.2], [1.26, 1.2, 12.25], [3.78, 1.12, 12.39], [3.21, 8.82, 12.67], [2.52, 10.73, 12.7], [0.0, 4.92, 13.0], [3.21, 3.81, 13.01], [0.69, 8.25, 13.77], [2.52, 7.14, 13.77], [0.0, 1.33, 14.08], [0.69, 3.24, 14.1], [1.26, 10.94, 14.38], [3.78, 10.86, 14.52], [1.26, 5.64, 14.57], [3.78, 5.57, 14.71], [3.21, 1.96, 14.99], [2.52, 3.87, 15.01], [0.0, 9.37, 15.32], [3.21, 8.26, 15.32], [0.69, 1.39, 16.08], [2.52, 0.28, 16.09], [0.0, 5.78, 16.39], [0.69, 7.69, 16.42], [1.26, 4.08, 16.7], [3.78, 4.0, 16.84], [1.26, 10.09, 16.88], [3.78, 10.02, 17.02], [3.21, 6.41, 17.3], [2.52, 8.32, 17.33], [0.0, 2.51, 17.63], [3.21, 1.4, 17.64], [0.69, 5.84, 18.4], [2.52, 4.73, 18.4], [0.0, 10.23, 18.71], [0.69, 0.83, 18.73], [1.26, 8.53, 19.01], [3.78, 8.45, 19.15], [1.26, 3.23, 19.2], [3.76, 3.18, 19.34], [3.22, 10.85, 19.65], [2.53, 1.43, 19.6], [5.02, 6.93, 20.0], [3.24, 5.8, 20.05], [0.7, 10.28, 20.72], [2.5, 9.14, 20.72], [0.04, 3.38, 20.95], [0.76, 5.26, 21.03], [1.28, 1.68, 21.26], [3.8, 1.62, 21.37], [1.23, 7.69, 21.6], [3.76, 7.69, 21.75], [3.46, 4.08, 22.26], [2.45, 6.02, 22.11], [5.02, 0.1, 22.25], [3.18, 10.29, 22.3], [0.8, 3.41, 22.93], [2.54, 2.25, 22.91], [4.95, 7.8, 23.59], [0.65, 9.77, 23.46], [1.04, 6.06, 23.73], [3.66, 6.15, 23.77], [1.27, 0.86, 23.66], [3.82, 0.83, 23.84], [3.1, 8.71, 24.63], [2.46, 10.62, 24.16], [4.7, 4.43, 24.15], [2.97, 3.3, 24.68], [2.85, 3.29, 43.73], [2.11, 5.02, 43.41], [4.52, 3.53, 43.31], [0.21, 5.18, 43.46], [0.22, 2.34, 42.12], [4.7, 0.56, 42.02], [2.21, 2.42, 42.06], [2.86, 0.5, 41.91], [0.34, 5.4, 40.48], [4.72, 3.46, 40.37], [2.19, 5.34, 40.37], [2.71, 3.53, 40.31], [2.72, 0.71, 38.9], [2.2, 2.52, 38.82], [4.73, 0.62, 38.79], [0.35, 2.56, 38.71], [2.87, 3.34, 37.3], [2.21, 5.29, 37.23], [4.72, 3.39, 37.19], [0.2, 5.19, 37.11], [0.2, 2.37, 35.71], [4.72, 0.56, 35.62], [2.21, 2.47, 35.59], [2.87, 0.52, 35.52], [0.35, 5.39, 34.1], [4.73, 3.44, 34.03], [2.2, 5.35, 34.0], [2.72, 3.54, 33.91], [2.72, 0.71, 32.51], [2.2, 2.52, 32.43], [4.73, 0.62, 32.4], [0.35, 2.56, 32.32], [2.87, 3.34, 30.91], [2.21, 5.28, 30.89], [4.71, 3.38, 30.81], [0.21, 5.18, 30.78], [0.19, 2.36, 29.32], [4.69, 0.56, 29.19], [2.2, 2.44, 29.23], [2.84, 0.5, 29.13], [0.4, 5.38, 27.86], [4.74, 3.48, 27.66], [2.24, 5.33, 27.74], [2.74, 3.53, 27.61], [2.64, 0.73, 26.14], [2.12, 2.6, 26.12], [4.62, 1.1, 25.91], [0.36, 2.94, 25.84], [2.85, 8.94, 43.73], [2.11, 10.68, 43.41], [4.52, 9.19, 43.31], [0.21, 10.84, 43.46], [0.22, 8.0, 42.12], [4.7, 6.21, 42.02], [2.21, 8.07, 42.06], [2.86, 6.15, 41.91], [0.34, 11.06, 40.48], [4.72, 9.12, 40.37], [2.19, 11.0, 40.37], [2.71, 9.18, 40.31], [2.72, 6.37, 38.9], [2.2, 8.18, 38.82], [4.73, 6.27, 38.79], [0.35, 8.22, 38.71], [2.87, 9.0, 37.3], [2.21, 10.95, 37.23], [4.72, 9.04, 37.19], [0.2, 10.85, 37.11], [0.2, 8.02, 35.71], [4.72, 6.21, 35.62], [2.21, 8.12, 35.59], [2.87, 6.17, 35.52], [0.35, 11.05, 34.1], [4.73, 9.1, 34.03], [2.2, 11.0, 34.0], [2.72, 9.2, 33.91], [2.72, 6.37, 32.51], [2.2, 8.18, 32.43], [4.73, 6.27, 32.4], [0.35, 8.22, 32.32], [2.87, 9.0, 30.91], [2.2, 10.94, 30.83], [4.72, 9.05, 30.78], [0.19, 10.86, 30.69], [0.2, 8.05, 29.28], [4.73, 6.24, 29.34], [2.23, 8.14, 29.18], [2.89, 6.18, 29.26], [0.3, 11.15, 27.58], [4.74, 9.19, 27.41], [2.16, 11.02, 27.6], [2.71, 9.22, 27.47], [2.86, 6.34, 26.37], [2.24, 8.01, 26.08], [4.74, 6.56, 26.5], [0.46, 8.15, 25.78]], "relaxed_positions_A": [[0.89, 6.33, 6.67], [2.06, 5.0, 7.49], [0.14, 10.59, 7.34], [1.14, 0.82, 6.67], [1.35, 8.99, 7.45], [3.92, 8.88, 7.61], [0.92, 3.38, 7.64], [3.43, 3.36, 7.71], [3.42, 0.03, 8.02], [2.26, 1.74, 8.06], [0.12, 7.4, 8.18], [3.45, 6.15, 8.38], [0.9, 10.84, 9.15], [2.62, 9.5, 9.04], [4.83, 3.63, 9.33], [0.98, 5.5, 9.19], [1.15, 2.04, 9.76], [3.68, 1.97, 9.96], [1.32, 8.01, 9.88], [3.85, 7.97, 10.07], [3.19, 4.41, 10.38], [2.59, 6.34, 10.41], [4.98, 0.49, 10.73], [3.27, 10.61, 10.68], [0.64, 3.85, 11.4], [2.44, 2.75, 11.46], [0.01, 8.21, 11.75], [0.72, 10.09, 11.76], [1.26, 6.49, 12.06], [3.78, 6.42, 12.2], [1.26, 1.2, 12.25], [3.78, 1.12, 12.39], [3.21, 8.82, 12.67], [2.52, 10.73, 12.7], [0.0, 4.92, 13.0], [3.21, 3.81, 13.01], [0.69, 8.25, 13.77], [2.52, 7.14, 13.77], [0.0, 1.33, 14.08], [0.69, 3.24, 14.1], [1.26, 10.94, 14.38], [3.78, 10.86, 14.52], [1.26, 5.64, 14.57], [3.78, 5.57, 14.71], [3.21, 1.96, 14.99], [2.52, 3.87, 15.01], [0.0, 9.37, 15.32], [3.21, 8.26, 15.32], [0.69, 1.39, 16.08], [2.52, 0.28, 16.09], [0.0, 5.78, 16.39], [0.69, 7.69, 16.42], [1.26, 4.08, 16.7], [3.78, 4.0, 16.84], [1.26, 10.09, 16.88], [3.78, 10.02, 17.02], [3.21, 6.41, 17.3], [2.52, 8.32, 17.33], [0.0, 2.51, 17.63], [3.21, 1.4, 17.64], [0.69, 5.84, 18.4], [2.52, 4.73, 18.4], [0.0, 10.23, 18.71], [0.69, 0.83, 18.73], [1.26, 8.53, 19.01], [3.78, 8.45, 19.15], [1.26, 3.23, 19.2], [3.76, 3.18, 19.33], [3.21, 10.84, 19.63], [2.53, 1.43, 19.61], [5.02, 6.93, 20.01], [3.23, 5.8, 20.04], [0.69, 10.27, 20.71], [2.5, 9.14, 20.73], [0.03, 3.38, 20.95], [0.75, 5.25, 21.03], [1.28, 1.68, 21.25], [3.8, 1.62, 21.36], [1.23, 7.69, 21.58], [3.76, 7.68, 21.74], [3.45, 4.08, 22.24], [2.45, 6.01, 22.12], [5.02, 0.09, 22.24], [3.17, 10.29, 22.29], [0.78, 3.4, 22.93], [2.54, 2.25, 22.91], [4.94, 7.79, 23.61], [0.65, 9.76, 23.45], [1.04, 6.06, 23.72], [3.66, 6.14, 23.77], [1.26, 0.85, 23.65], [3.82, 0.83, 23.84], [3.09, 8.7, 24.62], [2.45, 10.62, 24.17], [4.71, 4.42, 24.15], [2.96, 3.3, 24.67], [2.86, 3.28, 43.74], [2.12, 5.02, 43.42], [4.52, 3.53, 43.32], [0.21, 5.18, 43.47], [0.22, 2.34, 42.13], [4.7, 0.56, 42.03], [2.21, 2.41, 42.07], [2.86, 0.49, 41.92], [0.34, 5.4, 40.49], [4.73, 3.46, 40.38], [2.19, 5.34, 40.38], [2.71, 3.53, 40.32], [2.72, 0.71, 38.91], [2.2, 2.52, 38.83], [4.73, 0.61, 38.8], [0.35, 2.56, 38.72], [2.87, 3.34, 37.31], [2.22, 5.29, 37.24], [4.72, 3.38, 37.2], [0.2, 5.19, 37.12], [0.2, 2.36, 35.72], [4.72, 0.55, 35.63], [2.22, 2.46, 35.6], [2.87, 0.51, 35.53], [0.35, 5.39, 34.11], [4.73, 3.44, 34.04], [2.2, 5.35, 34.01], [2.72, 3.54, 33.92], [2.72, 0.71, 32.52], [2.2, 2.52, 32.44], [4.73, 0.61, 32.41], [0.35, 2.56, 32.33], [2.87, 3.34, 30.92], [2.22, 5.27, 30.9], [4.71, 3.37, 30.82], [0.21, 5.17, 30.79], [0.19, 2.35, 29.32], [4.69, 0.55, 29.2], [2.2, 2.44, 29.24], [2.84, 0.49, 29.14], [0.4, 5.37, 27.87], [4.74, 3.47, 27.66], [2.24, 5.32, 27.74], [2.74, 3.52, 27.6], [2.64, 0.73, 26.13], [2.12, 2.6, 26.12], [4.63, 1.1, 25.93], [0.36, 2.96, 25.82], [2.86, 8.94, 43.74], [2.12, 10.67, 43.42], [4.52, 9.18, 43.32], [0.21, 10.83, 43.47], [0.22, 7.99, 42.13], [4.7, 6.21, 42.03], [2.21, 8.07, 42.07], [2.86, 6.15, 41.92], [0.34, 11.05, 40.49], [4.73, 9.11, 40.38], [2.19, 10.99, 40.38], [2.71, 9.18, 40.32], [2.72, 6.36, 38.91], [2.2, 8.17, 38.83], [4.73, 6.27, 38.8], [0.35, 8.21, 38.72], [2.87, 8.99, 37.31], [2.22, 10.94, 37.24], [4.72, 9.04, 37.2], [0.2, 10.84, 37.12], [0.2, 8.02, 35.72], [4.72, 6.21, 35.63], [2.22, 8.11, 35.6], [2.87, 6.17, 35.53], [0.35, 11.04, 34.11], [4.73, 9.09, 34.04], [2.2, 11.0, 34.01], [2.72, 9.19, 33.92], [2.72, 6.36, 32.52], [2.2, 8.17, 32.44], [4.73, 6.27, 32.41], [0.35, 8.21, 32.33], [2.87, 8.99, 30.92], [2.21, 10.94, 30.85], [4.72, 9.05, 30.8], [0.19, 10.85, 30.69], [0.2, 8.05, 29.29], [4.73, 6.23, 29.35], [2.23, 8.13, 29.19], [2.89, 6.17, 29.26], [0.3, 11.14, 27.59], [4.75, 9.18, 27.43], [2.16, 11.02, 27.6], [2.71, 9.22, 27.47], [2.85, 6.33, 26.36], [2.24, 8.0, 26.08], [4.74, 6.54, 26.5], [0.45, 8.14, 25.77]], "largest_force_eV_per_A": 0.072}, "run_times": ["structure search with the learned potential PET-MAD and D3 (192 atoms): 564 s on 16 vCPUs (AMD EPYC).", "r²SCAN+rVV10 potentials and edges of a bulk crystal in our DFT code, 2 runs (12 to 16 atoms): 10 s each on 16 vCPUs (AMD EPYC, Intel Xeon).", "HSE06 band edges of a bulk crystal in our DFT code, 2 runs (12 to 16 atoms): 11 to 16 s each on 16 vCPUs (AMD EPYC).", "r²SCAN+rVV10 relaxation of a slab in our DFT code, 5 runs (96 to 192 atoms): 65 to 1,460 s each on 16 vCPUs (AMD EPYC, Intel Xeon).", "r²SCAN+rVV10 single point of a slab in our DFT code, 5 runs (96 to 192 atoms): 44 to 306 s each on 16 vCPUs (Intel Xeon)."]}